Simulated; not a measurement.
{"material": "Fm-3m Co₂FeSi(111) on P-3m1 CaMg₂Bi₂(0001)", "family": "metals on semiconductors and insulators", "design": {"substrate": "CaMg2Bi2", "film": "Co2FeSi", "fit": 1}, "method": "One abrupt interface between two stoichiometric slabs in vacuum, at 0 K, with the film strained to the substrate. Indices are on the axes of each space group's standard setting. Each crystal was relaxed beforehand in r²SCAN+rVV10 in VASP. The learned potential PET-MAD ranked its faces and endings, and with D3 chose the arrangement, and but for magnetic metals and some other magnets set the film's thinning and inner displacements and each slab's far face, which DFT holds as they are. r²SCAN+rVV10 in our DFT code (PAW, 480 eV, dipole correction) relaxed up to 6 Å on each side of the interface, and the same atoms of each slab alone, for up to three pairs of endings. The values are those of the pair with the highest work of separation less the cost of its two cuts, which is the potential's less what the bare slabs gain in DFT. Band edges are those of the unstrained bulk crystals in HSE06, plus any spin–orbit shift, lined up by the atoms' potentials in each slab's middle, and followed to the interface along any field there. The spin–orbit shifts of CaMg₂Bi₂ are HSE06's own, on that build. They're how far the whole zone's edges move, against the mean potential, when the coupling is turned on.", "check_against_measurements": {"summary": "The barriers were compared with published measurements on 249 pairs, whatever face was measured and with a pair's two barriers related by its measured gap, and were 0.45 eV off for electrons and 0.53 for holes (root mean square), with the largest misses on wide gaps. Their differences between two substrates under one metal beat predicting none, though for electrons only narrowly without the gaps of over 5 eV, but those between two metals on one substrate didn't: they were 0.44 eV off against 0.38, though 70% of those measured at 0.2 eV or more had the right sign. The works were compared with those of 62 pairs, mostly from liquid drops on ceramics or glass and then raised by 28% (the median by which the solid metals' calculated surface energies exceed their liquids' measured surface tensions), and were 0.76 J/m² too high on average, most of all on nitrides, SiC and diamond, and their differences were worse than predicting none (1.04 against 0.54 J/m²). The dipole is unchecked. Where two metals' barriers were calculated to differ by 0.65 eV or more, the measured difference was typically a third of that, so a ranking of metals is the calculation's, and may not hold in real contacts. The 25 electron barriers that were calculated at 0.6 eV or less, with 1.5 eV or more for holes, were 0.5 eV too low on average. About a fifth of the library was added after this comparison: most of its magnets, ordered alloys and semimetals, every crystal of over 24 atoms, and those with Pr, Nd or a noble gas. Eleven electron barriers with those metals, seven of them Cr's, were then 0.77 eV off, or 0.43 without Cr on BN, which was 2.2 eV too low. Three more were stopped unfinished.", "properties": {"electron barrier": {"bar": "missed, with an error in a change of substrate of 0.63 eV, against a bar of 0.40 and 1.31 for predicting no change", "least_change_taken_as_resolved": "0.65 eV"}, "hole barrier": {"bar": "missed, with an error in a change of substrate of 0.80 eV, against a bar of 0.40 and 1.71 for predicting no change", "least_change_taken_as_resolved": "0.8 eV"}}, "failed": {"a barrier's change between two metals on one substrate": "an error of 0.44 eV, against a bar of 0.40 and 0.38 for predicting no change", "work of separation": "an error in a change of 1.04 J/m², against a bar of 0.45 and 0.54 for predicting no change"}}, "known_limit": "Against measurements of liquid metals on crystals with a gap, this method's works of separation did worse than predicting no change. They are those of ideal, clean faces, and can be many times the measured ones, above all on diamond, SiC and nitrides.", "warnings": ["r²SCAN often makes a magnetic metal's moments too large, as it may Co₂FeSi's.", "Nothing tests how far the two crystals would react in time, or whether this interface could be grown. Other faces, endings or oxygen contents can give very different values."], "caution": "Some of these results are doubtful; see the notes after them.", "substrate": {"formula": "CaMg2Bi2", "space_group": "P-3m1", "lattice_lengths_A": [4.734, 4.734, 7.651], "face": "(0001)", "cells_in_the_ending": 1, "outer_planes_before_relaxing": "Mg, Bi at 1.0 Å, Ca at 2.8 Å", "on_the_relaxed_bare_face": "each element's outermost atom lies at a depth of 0.0 Å for Mg, 0.6 Å for Bi and 2.6 Å for Ca", "hse06_gap_eV": 0.5, "r2scan_rvv10_gap_without_spin_orbit_coupling_eV": 1.05, "spin_orbit_coupling_included": true, "bare_ionisation_energy_eV": 3.22, "bare_electron_affinity_eV": 2.71}, "film": {"formula": "Co2FeSi", "space_group": "Fm-3m", "lattice_lengths_A": [5.587, 5.587, 5.587], "face": "(111)", "cells_in_the_ending": 1, "outer_planes_before_relaxing": "Co, Fe at 0.8 Å, Co at 1.6 Å, Si at 2.4 Å", "on_the_relaxed_bare_face": "each element's outermost atom lies at a depth of 0.0 Å for Co, 0.7 Å for Fe and 2.3 Å for Si", "note": "The lattice lengths are the unstrained crystal's, and the bare levels the strained film's.", "bare_work_function_eV": 4.37}, "fit": "4 cells of Co₂FeSi(111) on 3 of CaMg₂Bi₂(0001), with [1-10] along [1-100], in 58.2 Å² and 109 atoms; the film is strained by +3.8% and +3.8% in the plane and −4.2% along its normal", "values": {"electron_barrier_eV": null, "hole_barrier_eV": null, "work_of_separation_J_per_m2": 2.55, "shortest_distance_across_A": 2.49, "interface_dipole_eV": null}, "standard_errors": {"electron_barrier_eV": null, "hole_barrier_eV": null, "interface_dipole_eV": null}, "definitions": {"electron_barrier_eV": "The substrate's conduction edge less the Fermi level.", "hole_barrier_eV": "The Fermi level less the substrate's valence edge.", "work_of_separation_J_per_m2": "The energy to part the interface into two relaxed slabs, with the film still strained.", "shortest_distance_across_A": "The shortest distance between an atom of the substrate and one of the film.", "interface_dipole_eV": "How far joining raises the film's levels against the substrate's, from where a common vacuum level puts them.", "standard_errors": "Rough allowances for tied endings, a field in a slab, charge in r²SCAN's bands or a semimetal's gap on the k-mesh. They aren't statistical, and leave out the method's own error."}, "search": ["the learned potential PET-MAD, with D3's dispersion, relaxed 30 placings of 3 pairs of endings, and has a work of separation of 2.72 J/m² for this one", "CaMg₂Bi₂ ends, before relaxing and in one cell of its face, in Mg, Bi at 1.0 Å, Ca at 2.8 Å", "Co₂FeSi ends, before relaxing and in one cell of its face, in Co, Fe at 0.8 Å, Co at 1.6 Å, Si at 2.4 Å", "the potential has no spin, and was given Ni in place of Co and Cr in place of Fe", "in the search, magnetic Co₂FeSi kept its bulk's structure throughout"], "other_endings": null, "bonding": "shortest distance across 2.49 Å (Co–Mg, the film's atom first); contacts within 1.17 times their covalent radii and 0.7 Å of both atoms' shortest: Co–Mg 20.6 per nm² at 2.49–2.71 Å, Co–Bi 8.6 per nm² at 2.76–2.98 Å, Fe–Mg 15.5 per nm² at 2.80–3.06 Å, Fe–Bi 6.9 per nm² at 2.93–3.16 Å", "magnetism": ["bulk Co₂FeSi is ferromagnetic, with 1.5 µB on Co and 3.1 µB on Fe and 6.0 µB for each formula unit, which came lowest from 10 collinear starts in VASP's r²SCAN before it was relaxed, by 186 meV for each magnetic atom; longer and non-collinear orders weren't tried, and the real crystal's may differ", "in our DFT code's spheres, which differ from VASP's, its magnetic atoms nearest the interface have 3.0 µB on Fe and 1.0 to 1.5 µB on Co, against 3.0 µB on Fe and 1.8 µB on Co at the bare face; inside the slab they have 3.0 µB on Fe and 1.4 to 1.5 µB on Co", "with spins started as in the bulk, the joined cell has 87.5 µB, and its parts 92.6"], "moments_of_the_structures_atoms_bohr_magnetons": [0.0, 0.0, 0.0, -0.0, 0.0, -0.0, 0.0, 0.0, -0.0, 0.0, 0.0, 0.0, 0.0, 0.01, -0.05, 0.0, 0.0, 0.0, 0.0, 0.0, 0.0, 0.0, 0.0, 0.0, 0.0, -0.0, 0.0, 0.0, -0.01, -0.05, 0.0, 0.0, 0.0, 0.0, 0.0, 0.0, 0.0, 0.0, -0.0, 0.0, 0.0, 0.0, 0.0, 0.04, -0.05, -0.06, 1.19, 3.01, 1.42, -0.02, 1.49, 3.05, 1.47, -0.02, 1.45, 3.03, 1.43, -0.03, 1.45, 2.99, 1.46, -0.06, 1.19, 3.0, 1.42, -0.02, 1.48, 3.04, 1.47, -0.02, 1.42, 3.03, 1.37, -0.03, 1.44, 2.98, 0.98, -0.07, 1.19, 3.0, 1.41, -0.02, 1.48, 3.05, 1.47, -0.02, 1.46, 3.03, 1.37, -0.03, 1.44, 2.98, 1.48, -0.06, 1.19, 3.01, 1.42, -0.02, 1.48, 3.05, 1.44, -0.02, 1.45, 3.02, 1.37, -0.03, 1.5, 2.97, 1.47], "structure": {"cell_A": [[0.0, 8.2, 0.0], [-7.101, -4.1, 0.0], [0.0, 0.0, 48.0]], "symbols": "Mg Bi Ca Bi Mg Mg Bi Ca Bi Mg Mg Bi Ca Bi Mg Mg Bi Ca Bi Mg Mg Bi Ca Bi Mg Mg Bi Ca Bi Mg Mg Bi Ca Bi Mg Mg Bi Ca Bi Mg Mg Bi Ca Bi Mg Si Co Fe Co Si Co Fe Co Si Co Fe Co Si Co Fe Co Si Co Fe Co Si Co Fe Co Si Co Fe Co Si Co Fe Co Si Co Fe Co Si Co Fe Co Si Co Fe Co Si Co Fe Co Si Co Fe Co Si Co Fe Co Si Co Fe Co Si Co Fe Co", "substrate_atoms": 45, "positions_from_the_learned_potential_A": [[-2.37, 1.37, 7.05], [-4.73, 2.74, 7.67], [-4.73, 0.0, 9.64], [-2.37, 1.37, 11.5], [-4.73, 2.73, 12.49], [-2.37, 1.37, 14.46], [-4.73, 2.73, 15.45], [-4.73, -0.0, 17.3], [-2.37, 1.37, 19.15], [-4.73, 2.73, 20.14], [-2.37, 1.37, 22.11], [-4.72, 2.73, 23.13], [-4.77, 0.01, 24.91], [-2.38, 1.37, 28.1], [-5.9, 3.44, 28.26], [-4.74, -2.73, 7.05], [-7.1, -1.36, 7.67], [-7.1, 4.1, 9.64], [-4.73, -2.73, 11.5], [-7.1, -1.37, 12.49], [-4.73, -2.73, 14.46], [-7.1, -1.37, 15.45], [0.0, 0.0, 17.3], [-4.73, -2.73, 19.15], [-7.1, -1.37, 20.14], [-4.73, -2.73, 22.11], [-0.01, 2.72, 23.14], [-7.09, 4.06, 24.9], [-4.74, -2.73, 26.55], [-5.93, -0.73, 28.27], [-0.0, 5.47, 7.05], [-2.37, -1.36, 7.67], [-2.36, 4.1, 9.64], [0.0, 5.47, 11.5], [-2.37, 6.83, 12.49], [0.0, 5.47, 14.46], [-2.37, 6.83, 15.45], [-2.37, 4.1, 17.3], [0.0, 5.47, 19.15], [-2.37, 6.83, 20.14], [0.0, 5.47, 22.11], [-2.37, -1.35, 23.13], [-2.34, 4.12, 24.91], [-0.01, 5.47, 26.71], [-2.41, 5.49, 28.26], [-4.74, 1.37, 40.95], [-5.93, 3.42, 40.18], [-0.01, 5.47, 39.41], [-4.74, 1.37, 38.63], [-5.93, 3.42, 37.86], [-0.01, 5.47, 37.09], [-4.74, 1.37, 36.31], [-5.93, 3.42, 35.54], [-0.01, 5.47, 34.77], [-4.74, 1.37, 34.0], [-5.93, 3.42, 33.22], [-0.01, 5.47, 32.45], [-4.74, 1.37, 31.68], [-5.93, 3.42, 30.9], [-0.01, 5.47, 30.13], [-4.74, 1.37, 29.36], [-4.74, -2.73, 40.95], [-5.93, -0.68, 40.18], [-0.01, 1.37, 39.41], [-4.74, -2.73, 38.63], [-5.93, -0.68, 37.86], [-0.01, 1.37, 37.09], [-4.74, -2.73, 36.31], [-5.93, -0.68, 35.54], [-0.01, 1.37, 34.77], [-4.74, -2.73, 34.0], [-5.93, -0.68, 33.22], [-0.01, 1.37, 32.45], [-4.74, -2.73, 31.68], [-5.93, -0.68, 30.9], [-0.01, 1.37, 30.13], [-4.74, -2.73, 29.36], [-1.19, 3.42, 40.95], [-2.37, 5.47, 40.18], [-3.56, 3.42, 39.41], [-1.19, 3.42, 38.63], [-2.37, 5.47, 37.86], [-3.56, 3.42, 37.09], [-1.19, 3.42, 36.31], [-2.37, 5.47, 35.54], [-3.56, 3.42, 34.77], [-1.19, 3.42, 34.0], [-2.37, 5.47, 33.22], [-3.56, 3.42, 32.45], [-1.19, 3.42, 31.68], [-2.37, 5.47, 30.9], [-3.56, 3.42, 30.13], [-1.19, 3.42, 29.36], [-1.19, -0.68, 40.95], [-2.37, 1.37, 40.18], [-3.56, -0.68, 39.41], [-1.19, -0.68, 38.63], [-2.37, 1.37, 37.86], [-3.56, -0.68, 37.09], [-1.19, -0.68, 36.31], [-2.37, 1.37, 35.54], [-3.56, -0.68, 34.77], [-1.19, -0.68, 34.0], [-2.37, 1.37, 33.22], [-3.56, -0.68, 32.45], [-1.19, -0.68, 31.68], [-2.37, 1.37, 30.9], [-3.56, -0.68, 30.13], [-1.19, -0.68, 29.36]], "relaxed_positions_A": [[-2.37, 1.37, 7.05], [-4.73, 2.74, 7.67], [-4.73, 0.0, 9.64], [-2.37, 1.37, 11.5], [-4.73, 2.73, 12.49], [-2.37, 1.37, 14.46], [-4.73, 2.73, 15.45], [-4.73, 0.0, 17.3], [-2.37, 1.37, 19.15], [-4.73, 2.73, 20.14], [-2.37, 1.37, 22.11], [-4.75, 2.75, 23.11], [-4.6, 0.15, 24.97], [-2.36, 1.38, 27.61], [-5.78, 3.54, 28.05], [-4.74, -2.73, 7.05], [-7.1, -1.36, 7.67], [-7.1, 4.1, 9.64], [-4.73, -2.73, 11.5], [-7.1, -1.37, 12.49], [-4.73, -2.73, 14.46], [-7.1, -1.37, 15.45], [0.0, 0.0, 17.3], [-4.73, -2.73, 19.15], [-7.1, -1.37, 20.14], [-4.73, -2.73, 22.11], [0.03, 2.74, 23.11], [-7.3, 4.14, 24.97], [-4.73, -2.74, 26.26], [-5.85, -0.85, 28.04], [-0.0, 5.47, 7.05], [-2.37, -1.36, 7.67], [-2.36, 4.1, 9.64], [0.0, 5.47, 11.5], [-2.37, 6.83, 12.49], [0.0, 5.47, 14.46], [-2.37, 6.83, 15.45], [-2.37, 4.1, 17.3], [0.0, 5.47, 19.15], [-2.37, 6.83, 20.14], [0.0, 5.47, 22.11], [-2.37, -1.4, 23.11], [-2.29, 3.9, 24.98], [0.0, 5.46, 26.81], [-2.54, 5.54, 28.04], [-4.73, 1.37, 40.71], [-5.91, 3.42, 39.93], [0.01, 5.47, 39.16], [-4.73, 1.37, 38.39], [-5.91, 3.42, 37.62], [0.01, 5.47, 36.84], [-4.73, 1.37, 36.07], [-5.91, 3.42, 35.3], [0.01, 5.47, 34.52], [-4.73, 1.37, 33.7], [-5.91, 3.42, 32.91], [0.0, 5.47, 32.15], [-4.73, 1.38, 31.34], [-5.92, 3.4, 30.59], [0.01, 5.48, 29.74], [-4.7, 1.36, 29.07], [-4.73, -2.73, 40.71], [-5.91, -0.68, 39.93], [0.01, 1.37, 39.16], [-4.73, -2.73, 38.39], [-5.91, -0.68, 37.62], [0.01, 1.37, 36.84], [-4.73, -2.73, 36.07], [-5.91, -0.68, 35.3], [0.01, 1.37, 34.52], [-4.73, -2.73, 33.71], [-5.91, -0.68, 32.92], [0.01, 1.37, 32.17], [-4.73, -2.73, 31.4], [-5.92, -0.66, 30.6], [-0.02, 1.38, 29.72], [-4.73, -2.73, 29.23], [-1.18, 3.42, 40.71], [-2.36, 5.47, 39.93], [-3.55, 3.42, 39.16], [-1.18, 3.42, 38.39], [-2.36, 5.47, 37.62], [-3.55, 3.42, 36.84], [-1.18, 3.42, 36.07], [-2.36, 5.47, 35.3], [-3.55, 3.42, 34.52], [-1.18, 3.43, 33.7], [-2.36, 5.48, 32.92], [-3.54, 3.43, 32.17], [-1.17, 3.43, 31.33], [-2.34, 5.47, 30.6], [-3.53, 3.4, 29.71], [-1.2, 3.42, 29.05], [-1.18, -0.68, 40.71], [-2.36, 1.37, 39.93], [-3.55, -0.68, 39.16], [-1.18, -0.68, 38.39], [-2.36, 1.37, 37.62], [-3.55, -0.68, 36.84], [-1.18, -0.68, 36.07], [-2.36, 1.37, 35.3], [-3.55, -0.68, 34.52], [-1.17, -0.68, 33.7], [-2.36, 1.37, 32.9], [-3.55, -0.68, 32.17], [-1.17, -0.68, 31.34], [-2.36, 1.37, 30.59], [-3.53, -0.65, 29.72], [-1.17, -0.64, 29.07]], "largest_force_eV_per_A": 0.028}, "notes_on_the_results": {"warnings": ["The joined cell has rearranged, moving an atom of Mg in CaMg₂Bi₂ by 1.4 Å, and another search could end elsewhere.", "The crystals have begun to react or mix, and the values include that. These atoms have lost at least half of their shortest bonds to their own crystal, and are bonded to the other: 1 Bi of CaMg₂Bi₂ (from Mg to Co).", "The comparison with measurements had no search of the whole zone, and took every spin–orbit shift from r²SCAN, so it doesn't test how the edges of CaMg₂Bi₂ are found here."], "why_null": "Values of electron_barrier_eV, hole_barrier_eV, interface_dipole_eV and other_endings that aren't known to be sound are left out."}, "run_times": ["structure search with the learned potential PET-MAD and D3 (109 atoms): 154 s on 16 vCPUs (Intel Xeon).", "r²SCAN+rVV10 potentials and edges of a bulk crystal in our DFT code (5 atoms): 5 s on 16 vCPUs (AMD EPYC).", "HSE06 band edges of a bulk crystal in our DFT code (5 atoms): 15 s on 16 vCPUs (AMD EPYC).", "r²SCAN+rVV10 relaxation of a slab in our DFT code, 7 runs (45 to 109 atoms): 27 to 2,509 s each on 16 vCPUs (AMD EPYC, Intel Xeon).", "r²SCAN+rVV10 single point of a slab in our DFT code, 3 runs (109 atoms): 415 to 1,067 s each on 60 vCPUs (Intel Xeon).", "r²SCAN+rVV10 single point of a slab in our DFT code, 4 runs (45 to 64 atoms): 81 to 325 s each on 16 vCPUs (AMD EPYC, Intel Xeon).", "HSE06 band edges of CaMg₂Bi₂, at listed points and over the zone, in our DFT code (5 atoms): 13 s on 16 vCPUs (AMD EPYC).", "HSE06 band edges of CaMg₂Bi₂ over the zone, without and with spin–orbit coupling, each started from r²SCAN, in our DFT code (5 atoms): 109 s on 16 vCPUs (Intel Xeon)."]}